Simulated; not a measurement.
{"series": "Adsorption of ammonia and the primary amines, RNH2, on TiN(111), with a full layer of NH in the places of the next N", "what_changes": "the group R", "about": "These values are gathered from the members' own records, and the series may have further members that aren't given here. A pair of members is compared in the methods that have both. The methods disagree on it if two put it in opposite orders, each by more than any stated margin, and it's otherwise too close to tell if one is within that margin. Signs are counted likewise. A percentage is null where the mean size is within the margin. Agreement between methods doesn't show that they're right.", "quantities": [{"quantity": "adsorption energy, in eV", "methods_and_checks": ["Plane-wave PAW DFT, with one adsorbate in a periodic slab's cell. A learned potential proposed the poses, r²SCAN+rVV10 relaxed the best, and the other functionals took its lowest structure, which they relaxed again on metals and left as it was elsewhere, so another form may be lower in them. Each value is for the lowest structure found in which the adsorbate stays whole, counted from the clean slab and the free adsorbate, and is negative for binding. A member that reacted in every start, or in effect in its lowest structure, is missing. Reactions weren't searched for and no barrier was calculated, so a member with no remark on a lower product may be only metastable too. Members can also differ in their cell, as each one's coverage shows, and unlike surfaces in their slab's thickness and in how fully they're ended."], "members": [{"member": "NH3", "note": "1.1 per nm²; hydrogen-bonded; its class is unchecked against measurements", "r²SCAN+rVV10": -0.23, "rev-vdW-DF2": -0.2, "vdW-DF2": -0.2}, {"member": "MeNH2", "note": "1.1 per nm²; no bond to the surface; its class is unchecked against measurements", "r²SCAN+rVV10": -0.33, "rev-vdW-DF2": -0.27, "vdW-DF2": -0.27}, {"member": "EtNH2", "note": "1.1 per nm²; hydrogen-bonded; its class is unchecked against measurements", "r²SCAN+rVV10": -0.4, "rev-vdW-DF2": -0.34, "vdW-DF2": -0.34}, {"member": "BuNH2", "note": "1.1 per nm²; hydrogen-bonded; its class is unchecked against measurements", "r²SCAN+rVV10": -0.57, "rev-vdW-DF2": -0.49, "vdW-DF2": -0.49}, {"member": "tBuNH2", "note": "1.1 per nm²; no bond to the surface; its class is unchecked against measurements", "r²SCAN+rVV10": -0.48, "rev-vdW-DF2": -0.4, "vdW-DF2": -0.39}, {"member": "aniline", "note": "1.1 per nm²; no bond to the surface; its class is unchecked against measurements", "r²SCAN+rVV10": -0.6, "rev-vdW-DF2": -0.5, "vdW-DF2": -0.51}], "agreement": {"margin": 0.05, "all methods": {"on_each_member's_sign": {"agree": 6, "disagree": 0}, "on_each_pair's_order": {"agree": 13, "disagree": 0, "too_close_to_tell": 2}}, "rev-vdW-DF2 against r²SCAN+rVV10": {"on_each_member's_sign": {"agree": 6, "disagree": 0}, "on_each_pair's_order": {"agree": 14, "disagree": 0, "too_close_to_tell": 1}, "mean_difference": 0.0683, "mean_absolute_difference_as_percent_of_the_mean_size": 15.7, "mean_absolute_difference_in_changes_between_members_as_percent_of_their_mean_size": 16.2}, "vdW-DF2 against r²SCAN+rVV10": {"on_each_member's_sign": {"agree": 6, "disagree": 0}, "on_each_pair's_order": {"agree": 13, "disagree": 0, "too_close_to_tell": 2}, "mean_difference": 0.0683, "mean_absolute_difference_as_percent_of_the_mean_size": 15.7, "mean_absolute_difference_in_changes_between_members_as_percent_of_their_mean_size": 15.5}}}]}